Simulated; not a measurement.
{"material": "F-43m ScPtSb(100) on I4/mmm K₂MgH₄(001)", "family": "junctions of semiconductors and insulators", "design": {"substrate": "K2MgH4", "film": "ScPtSb", "fit": 1}, "method": "One abrupt interface between two stoichiometric slabs in vacuum, at 0 K, with the film strained to the substrate. Indices are on the axes of each space group's standard setting. Each crystal was relaxed beforehand in r²SCAN+rVV10 in VASP. The learned potential PET-MAD ranked its faces and endings, and with D3 chose the arrangement, and but for magnetic metals and some other magnets set the film's thinning and inner displacements and each slab's far face, which DFT holds as they are. r²SCAN+rVV10 in our DFT code (PAW, 480 eV, dipole correction) relaxed up to 6 Å on each side of the interface, and the same atoms of each slab alone, for up to three pairs of endings. The values are those of the pair with the highest work of separation less the cost of its two cuts, which is the potential's less what the bare slabs gain in DFT. Band edges are those of the unstrained bulk crystals in HSE06, plus any spin–orbit shift from r²SCAN in VASP, lined up by the atoms' potentials in each slab's middle, and followed to the interface along any field there.", "check_against_measurements": {"summary": "The valence offsets were compared with published measurements on 103 pairs, whatever face was measured, and the conduction offsets on 40, many of them derived from measured gaps. They were 0.91 and 0.93 eV off (root mean square). Half of the valence offsets were within 0.38 eV, but 19 missed by over 1 eV, and the worst by 3.9 eV. Sorted afterwards, those with a face that is said to be made neutral by a partly filled plane, or with a warning of a field, did no better than predicting no change, and those with a gap of over 6 eV were about 1.2 eV off. The work and the dipole are unchecked. About a fifth of the library was added after this comparison: most of its magnets, ordered alloys and semimetals, every crystal of over 24 atoms, and those with Pr, Nd or a noble gas.", "properties": {"valence offset": {"bar": "missed, with a mean error in a change of 0.92 eV, against a bar of 0.35 and 1.76 for predicting no change", "least_change_taken_as_resolved": "0.95 eV"}, "conduction offset": {"bar": "missed, with a mean error in a change of 0.70 eV, against a bar of 0.35 and 1.42 for predicting no change", "least_change_taken_as_resolved": "0.95 eV"}}}, "known_limit": "Our DFT code often warns that a k-mesh, which is shifted off Γ, lacks the crystal's symmetry. For 107 bulk crystals with that warning, the HSE06 gaps were within 0.1 eV of VASP's. Its effect on the slabs is untested.", "warnings": ["Nothing tests how far the two crystals would react in time, or whether this interface could be grown. Other faces, endings or oxygen contents can give very different values."], "caution": "Some of these results are doubtful; see the notes after them.", "substrate": {"formula": "K2MgH4", "space_group": "I4/mmm", "lattice_lengths_A": [3.986, 3.986, 13.451], "face": "(001)", "cells_in_the_ending": 1, "outer_planes_before_relaxing": "KH, MgH₂ at 2.0 Å", "on_the_relaxed_bare_face": "each element's outermost atom lies at a depth of 0.0 Å for H, 0.0 Å for K and 2.0 Å for Mg", "hse06_gap_eV": 4.6, "r2scan_rvv10_gap_without_spin_orbit_coupling_eV": 4.06, "spin_orbit_coupling_included": false, "bare_ionisation_energy_eV": 4.19, "bare_electron_affinity_eV": -0.41}, "film": {"formula": "ScPtSb", "space_group": "F-43m", "lattice_lengths_A": [6.338, 6.338, 6.338], "face": "(100)", "cells_in_the_ending": 2, "outer_planes_before_relaxing": "Pt, Sc₂Sb₂ at 1.6 Å", "on_the_relaxed_bare_face": "each element's outermost atom lies at a depth of 0.0 Å for Pt, 1.0 Å for Sb and 1.2 Å for Sc", "note": "The lattice lengths are the unstrained crystal's, and the bare levels the strained film's.", "hse06_gap_eV": 0.78, "r2scan_rvv10_gap_without_spin_orbit_coupling_eV": 0.75, "spin_orbit_coupling_included": true, "bare_ionisation_energy_eV": 3.98, "bare_electron_affinity_eV": 3.2}, "fit": "4 cells of ScPtSb(100) on 5 of K₂MgH₄(001), with [01-1] along [2-10], in 79.4 Å² and 189 atoms; the film is strained by −0.6% and −0.6% in the plane and +0.7% along its normal", "values": {"valence_offset_eV": 2.93, "conduction_offset_eV": -0.9, "work_of_separation_J_per_m2": 0.72, "shortest_distance_across_A": 1.7, "interface_dipole_eV": 2.72, "alignment": "straddling (type I), with the lower conduction edge in ScPtSb and the higher valence edge in ScPtSb"}, "standard_errors": {}, "definitions": {"valence_offset_eV": "The film's valence edge less the substrate's.", "conduction_offset_eV": "The film's conduction edge less the substrate's.", "work_of_separation_J_per_m2": "The energy to part the interface into two relaxed slabs, with the film still strained.", "shortest_distance_across_A": "The shortest distance between an atom of the substrate and one of the film.", "interface_dipole_eV": "How far joining raises the film's levels against the substrate's, from where a common vacuum level puts them."}, "search": ["the learned potential PET-MAD, with D3's dispersion, relaxed 32 placings, and has a work of separation of 0.74 J/m² for this one", "K₂MgH₄ ends, before relaxing and in one cell of its face, in KH, MgH₂ at 2.0 Å", "ScPtSb(100) is made neutral by a partly filled outer plane, and ends, before relaxing and in 2 cells of its face, in Pt, Sc₂Sb₂ at 1.6 Å"], "other_endings": [], "bonding": "shortest distance across 1.70 Å (Pt–H, the film's atom first); contacts within 1.17 times their covalent radii and 0.7 Å of both atoms' shortest: Pt–H 2.5 per nm² at 1.70 Å, Sb–K 5.0 per nm² at 3.55–3.98 Å", "structure": {"cell_A": [[3.986, 7.972, 0.0], [-7.972, 3.986, 0.0], [0.0, 0.0, 56.0]], "symbols": "H K Mg H H K H H K Mg H H K H H K Mg H H K H H K Mg H H K H H K Mg H H K H H K Mg H H K H H K Mg H H K H H K Mg H H K H H K Mg H H K H H K Mg H H K H H K Mg H H K H H K Mg H H K H H K Mg H H K H H K Mg H H K H H K Mg H H K H Pt Sc Sb Sc Sb Pt Pt Sc Sb Sc Sb Pt Pt Sc Sb Sc Sb Pt Pt Sc Sb Sc Sb Pt Pt Sc Sb Sc Sb Pt Pt Sc Sb Sc Sb Pt Pt Sc Sb Sc Sb Pt Pt Sc Sb Sc Sb Pt Pt Sc Sb Sc Sb Pt Pt Sc Sb Sc Sb Pt Pt Sc Sb Sc Sb Pt Pt Sc Sb Sc Sb Pt Pt Sc Sb Sc Sb Pt Pt Sc Sb Sc Sb Pt", "substrate_atoms": 105, "positions_from_the_learned_potential_A": [[-3.99, 3.98, 7.34], [-2.0, 5.97, 7.37], [-3.99, 3.99, 9.31], [-2.0, 3.99, 9.33], [-3.98, 5.98, 9.33], [-2.0, 5.98, 11.25], [-3.99, 3.98, 11.31], [-1.99, 5.98, 14.02], [-3.99, 3.99, 14.07], [-1.99, 5.98, 16.01], [-3.99, 5.98, 16.01], [-1.99, 3.99, 16.01], [-3.99, 3.99, 17.96], [-1.99, 5.98, 18.01], [-4.01, 4.05, 20.67], [-1.97, 5.98, 20.75], [-4.0, 4.01, 22.56], [-2.08, 4.02, 22.73], [-4.0, 6.0, 22.88], [-1.92, 5.93, 24.84], [-0.03, 7.95, 24.57], [-3.99, 7.97, 7.34], [-2.0, 9.96, 7.37], [-3.99, 7.97, 9.31], [-2.0, 7.98, 9.33], [-3.98, 9.97, 9.33], [-2.0, 9.96, 11.25], [-3.99, 7.97, 11.31], [-1.99, 9.97, 14.02], [-3.99, 7.97, 14.07], [-1.99, 9.97, 16.01], [-3.99, 9.97, 16.01], [-1.99, 7.97, 16.01], [-3.99, 7.97, 17.96], [-1.99, 9.97, 18.01], [-3.99, 7.92, 20.66], [-2.0, 9.97, 20.77], [-4.0, 7.98, 22.55], [-2.09, 7.97, 22.76], [-3.99, 9.92, 22.72], [-2.02, 9.98, 24.98], [-3.93, 3.9, 25.63], [3.98, 7.97, 7.34], [-5.98, 5.97, 7.37], [3.98, 7.97, 9.31], [-5.98, 3.99, 9.33], [0.0, 1.99, 9.33], [-5.99, 5.98, 11.25], [3.98, 7.97, 11.31], [-5.98, 5.98, 14.02], [-7.97, 3.99, 14.07], [-5.98, 5.98, 16.01], [0.0, 1.99, 16.01], [-5.98, 3.99, 16.01], [-7.97, 3.99, 17.96], [-5.98, 5.98, 18.01], [-3.94, 11.93, 20.73], [-6.04, 6.0, 20.76], [-7.95, 4.01, 22.71], [-5.91, 4.03, 22.77], [0.0, 2.02, 22.62], [-6.09, 6.06, 24.85], [-4.08, 8.08, 25.66], [-0.01, 3.98, 7.34], [1.99, 5.97, 7.37], [-0.0, 3.99, 9.31], [1.99, 3.99, 9.33], [0.0, 5.98, 9.33], [1.99, 5.98, 11.25], [-0.0, 3.98, 11.31], [1.99, 5.98, 14.02], [0.0, 3.99, 14.07], [1.99, 5.98, 16.01], [0.0, 5.98, 16.01], [-5.98, 7.97, 16.01], [0.0, 3.99, 17.96], [1.99, 5.98, 18.01], [-0.01, 4.0, 20.72], [1.96, 6.02, 20.76], [-0.01, 4.0, 22.71], [-5.92, 7.98, 22.72], [-0.03, 5.99, 22.62], [1.93, 6.12, 24.6], [-0.01, 0.06, 24.57], [-0.01, 7.97, 7.34], [-2.0, 1.99, 7.37], [-0.0, 7.97, 9.31], [1.99, 7.98, 9.33], [-3.98, 1.99, 9.33], [-2.0, 1.99, 11.25], [-0.0, 7.97, 11.31], [-1.99, 1.99, 14.02], [0.0, 7.97, 14.07], [-1.99, 1.99, 16.01], [-3.99, 1.99, 16.01], [1.99, 7.97, 16.01], [0.0, 7.97, 17.96], [-1.99, 1.99, 18.01], [-0.08, 8.03, 20.72], [-1.99, 1.98, 20.75], [-0.05, 7.99, 22.71], [1.97, 7.99, 22.6], [-4.02, 2.06, 22.72], [-1.97, 1.89, 24.61], [-0.01, 4.01, 24.58], [-2.02, 10.0, 48.66], [-5.0, 4.04, 47.46], [-2.18, 5.09, 47.65], [-3.02, 7.98, 47.46], [-5.84, 6.93, 47.64], [-1.03, 7.01, 45.93], [-5.01, 9.0, 45.93], [-6.0, 7.0, 44.36], [-3.01, 8.0, 44.34], [-4.02, 10.99, 44.36], [0.97, 6.0, 44.34], [-2.02, 9.99, 42.77], [-4.02, 6.01, 42.77], [-5.01, 4.01, 41.17], [-4.02, 10.99, 41.17], [-3.02, 8.0, 41.17], [-6.01, 7.0, 41.17], [-1.03, 7.0, 39.58], [-5.01, 9.0, 39.58], [-0.03, 9.0, 37.98], [-3.02, 8.0, 37.98], [-4.02, 10.99, 37.98], [0.97, 6.01, 37.98], [-2.02, 9.99, 36.39], [-4.02, 6.01, 36.39], [-5.01, 4.01, 34.79], [-4.02, 10.99, 34.79], [-3.02, 8.0, 34.79], [-6.01, 7.0, 34.79], [-1.03, 7.0, 33.2], [-5.01, 9.0, 33.2], [-0.03, 8.99, 31.6], [-3.02, 8.0, 31.62], [-4.01, 10.99, 31.59], [0.97, 6.01, 31.62], [-2.02, 9.99, 30.02], [-4.01, 6.0, 30.04], [1.04, 5.96, 28.51], [-4.01, 11.03, 28.29], [-2.89, 7.94, 28.49], [-6.08, 6.92, 28.38], [-4.75, 8.81, 27.05], [-0.02, 4.02, 48.66], [0.98, 6.03, 47.46], [-4.17, 11.07, 47.65], [-1.03, 2.0, 47.46], [0.13, 8.92, 47.64], [-7.0, 5.01, 45.93], [-3.02, 3.02, 45.93], [-0.02, 9.0, 44.36], [-1.02, 2.02, 44.34], [-2.02, 5.01, 44.36], [-5.01, 4.01, 44.34], [-0.03, 4.01, 42.77], [1.96, 8.0, 42.77], [0.97, 6.01, 41.17], [-2.02, 5.01, 41.17], [-1.03, 2.02, 41.17], [-0.03, 9.0, 41.17], [-7.01, 5.01, 39.58], [-3.02, 3.02, 39.58], [-6.01, 7.0, 37.98], [-1.03, 2.02, 37.98], [-2.02, 5.01, 37.98], [-5.01, 4.01, 37.98], [-0.03, 4.01, 36.39], [1.96, 8.0, 36.39], [0.97, 6.01, 34.79], [-2.02, 5.01, 34.79], [-1.03, 2.02, 34.79], [-0.03, 9.0, 34.79], [-7.01, 5.01, 33.2], [-3.02, 3.02, 33.2], [-6.0, 7.0, 31.61], [-1.03, 2.01, 31.63], [-2.03, 5.01, 31.61], [-5.01, 4.01, 31.62], [-0.03, 4.01, 30.06], [1.97, 7.99, 30.02], [-5.14, 4.07, 28.49], [-1.95, 5.09, 28.37], [-1.09, 2.06, 28.52], [-0.03, 8.95, 28.29], [-3.27, 3.19, 27.05]], "relaxed_positions_A": [[-3.99, 3.98, 7.34], [-2.0, 5.97, 7.37], [-3.99, 3.99, 9.31], [-2.0, 3.99, 9.33], [-3.98, 5.98, 9.33], [-2.0, 5.98, 11.25], [-3.99, 3.98, 11.31], [-1.99, 5.98, 14.02], [-3.99, 3.99, 14.07], [-1.99, 5.98, 16.01], [-3.99, 5.98, 16.01], [-1.99, 3.99, 16.01], [-3.99, 3.99, 17.96], [-1.99, 5.98, 18.01], [-4.0, 4.06, 20.67], [-1.96, 5.98, 20.78], [-4.0, 4.0, 22.59], [-2.08, 4.01, 22.76], [-4.0, 5.99, 22.92], [-1.91, 5.95, 24.95], [-0.01, 7.94, 24.59], [-3.99, 7.97, 7.34], [-2.0, 9.96, 7.37], [-3.99, 7.97, 9.31], [-2.0, 7.98, 9.33], [-3.98, 9.97, 9.33], [-2.0, 9.96, 11.25], [-3.99, 7.97, 11.31], [-1.99, 9.97, 14.02], [-3.99, 7.97, 14.07], [-1.99, 9.97, 16.01], [-3.99, 9.97, 16.01], [-1.99, 7.97, 16.01], [-3.99, 7.97, 17.96], [-1.99, 9.97, 18.01], [-4.0, 7.92, 20.67], [-2.0, 9.98, 20.8], [-4.0, 7.98, 22.59], [-2.08, 7.97, 22.77], [-3.99, 9.92, 22.73], [-2.01, 9.98, 25.03], [-3.97, 3.85, 25.6], [3.98, 7.97, 7.34], [-5.98, 5.97, 7.37], [3.98, 7.97, 9.31], [-5.98, 3.99, 9.33], [0.0, 1.99, 9.33], [-5.99, 5.98, 11.25], [3.98, 7.97, 11.31], [-5.98, 5.98, 14.02], [-7.97, 3.99, 14.07], [-5.98, 5.98, 16.01], [0.0, 1.99, 16.01], [-5.98, 3.99, 16.01], [-7.97, 3.99, 17.96], [-5.98, 5.98, 18.01], [-3.93, 11.93, 20.72], [-6.03, 6.0, 20.78], [-7.95, 4.0, 22.72], [-5.91, 4.02, 22.77], [-0.0, 2.02, 22.64], [-6.09, 6.03, 24.96], [-4.03, 8.14, 25.63], [-0.01, 3.98, 7.34], [1.99, 5.97, 7.37], [-0.0, 3.99, 9.31], [1.99, 3.99, 9.33], [0.0, 5.98, 9.33], [1.99, 5.98, 11.25], [-0.0, 3.98, 11.31], [1.99, 5.98, 14.02], [0.0, 3.99, 14.07], [1.99, 5.98, 16.01], [0.0, 5.98, 16.01], [-5.98, 7.97, 16.01], [0.0, 3.99, 17.96], [1.99, 5.98, 18.01], [-0.01, 4.0, 20.73], [1.96, 6.01, 20.78], [-0.01, 4.0, 22.75], [-5.92, 7.98, 22.76], [-0.02, 5.98, 22.64], [1.93, 6.13, 24.65], [-0.01, 0.06, 24.59], [-0.01, 7.97, 7.34], [-2.0, 1.99, 7.37], [-0.0, 7.97, 9.31], [1.99, 7.98, 9.33], [-3.98, 1.99, 9.33], [-2.0, 1.99, 11.25], [-0.0, 7.97, 11.31], [-1.99, 1.99, 14.02], [0.0, 7.97, 14.07], [-1.99, 1.99, 16.01], [-3.99, 1.99, 16.01], [1.99, 7.97, 16.01], [0.0, 7.97, 17.96], [-1.99, 1.99, 18.01], [-0.08, 8.02, 20.72], [-1.99, 1.99, 20.79], [-0.05, 7.98, 22.72], [1.98, 7.99, 22.62], [-4.01, 2.06, 22.73], [-1.95, 1.87, 24.66], [-0.01, 4.0, 24.63], [-2.01, 10.0, 48.68], [-4.99, 4.04, 47.47], [-2.17, 5.09, 47.66], [-3.02, 7.98, 47.48], [-5.84, 6.92, 47.66], [-1.02, 7.0, 45.95], [-5.01, 9.0, 45.95], [-6.0, 7.0, 44.38], [-3.01, 8.0, 44.36], [-4.01, 10.99, 44.38], [0.97, 6.0, 44.36], [-2.02, 9.99, 42.78], [-4.01, 6.0, 42.78], [-5.01, 4.01, 41.19], [-4.01, 10.99, 41.19], [-3.02, 8.0, 41.19], [-6.01, 7.0, 41.19], [-1.02, 7.0, 39.59], [-5.01, 8.99, 39.59], [-0.03, 8.99, 38.0], [-3.02, 8.0, 38.0], [-4.01, 10.99, 38.0], [0.97, 6.0, 38.0], [-2.02, 9.99, 36.4], [-4.01, 6.0, 36.4], [-5.01, 4.01, 34.81], [-4.01, 10.99, 34.81], [-3.02, 8.0, 34.81], [-6.01, 7.0, 34.81], [-1.02, 7.0, 33.21], [-5.01, 8.99, 33.21], [-0.03, 9.0, 31.59], [-3.01, 8.0, 31.63], [-4.01, 10.98, 31.59], [0.97, 6.01, 31.65], [-2.02, 9.99, 30.05], [-4.01, 6.0, 30.08], [1.03, 5.96, 28.55], [-4.01, 11.05, 28.29], [-2.87, 7.93, 28.48], [-6.09, 6.92, 28.4], [-4.73, 8.77, 27.04], [-0.02, 4.02, 48.68], [0.99, 6.03, 47.47], [-4.17, 11.07, 47.66], [-1.03, 2.0, 47.48], [0.14, 8.92, 47.66], [-7.0, 5.01, 45.95], [-3.01, 3.02, 45.95], [-0.02, 8.99, 44.38], [-1.02, 2.02, 44.36], [-2.02, 5.01, 44.38], [-5.01, 4.01, 44.36], [-0.03, 4.01, 42.78], [1.97, 8.0, 42.78], [0.97, 6.0, 41.19], [-2.02, 5.01, 41.19], [-1.02, 2.02, 41.19], [-0.03, 8.99, 41.19], [-7.0, 5.01, 39.59], [-3.02, 3.01, 39.59], [-6.01, 7.0, 38.0], [-1.02, 2.02, 38.0], [-2.02, 5.01, 38.0], [-5.01, 4.01, 38.0], [-0.03, 4.01, 36.4], [1.97, 8.0, 36.4], [0.97, 6.0, 34.81], [-2.02, 5.01, 34.81], [-1.02, 2.02, 34.81], [-0.03, 8.99, 34.81], [-7.0, 5.01, 33.21], [-3.02, 3.01, 33.21], [-6.0, 7.0, 31.62], [-1.03, 2.01, 31.65], [-2.03, 5.01, 31.62], [-5.02, 4.01, 31.63], [-0.03, 4.01, 30.1], [1.97, 8.0, 30.05], [-5.14, 4.07, 28.48], [-1.93, 5.08, 28.4], [-1.09, 2.06, 28.55], [-0.03, 8.93, 28.3], [-3.29, 3.24, 27.04]], "largest_force_eV_per_A": 0.016}, "notes_on_the_results": {"warnings": ["ScPtSb's bare levels, and so the dipole, are those of its partly filled plane, and may be far from a real surface's. So may the line-up, where the crystals hardly bond.", "The crystals have begun to react or mix, and the values include that. These atoms have lost at least half of their shortest bonds to their own crystal, and are bonded to the other: 2 H of K₂MgH₄ (from Mg to Pt)."]}, "run_times": ["structure search with the learned potential PET-MAD and D3 (189 atoms): 369 s on 16 vCPUs (AMD EPYC).", "r²SCAN+rVV10 potentials and edges of a bulk crystal in our DFT code, 2 runs (3 to 7 atoms): 5 s each on 16 vCPUs (AMD EPYC).", "HSE06 band edges of a bulk crystal in our DFT code, 2 runs (3 to 7 atoms): 7 to 10 s each on 16 vCPUs (AMD EPYC).", "r²SCAN+rVV10 relaxation of a slab in our DFT code, 3 runs (84 to 189 atoms): 57 to 593 s each on 16 vCPUs (Intel Xeon).", "r²SCAN+rVV10 single point of a slab in our DFT code, 3 runs (84 to 189 atoms): 56 to 488 s each on 16 vCPUs (Intel Xeon)."]}